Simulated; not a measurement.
{"film": "amorphous In–Ga–Zn oxide (In:Ga:Zn = 10:1:1)", "defect": "an added N₂ molecule", "series": "N₂ molecules in amorphous In–Ga–Zn oxide (In:Ga:Zn = 10:1:1), from site to site", "method": "Plane-wave PAW DFT in our DFT code, at the one k-point (¼, ¼, ¼) and at the film's own fixed lattice. r²SCAN found the structures, with the middle of a smooth cutoff at 330 eV in the searches and then at 540 eV. HSE06, DD-PBE0 and HISS are single points at those structures, at 510 eV. DD-PBE0 has 1/ε∞ = 0.25 of exact exchange, by the film's calculated ε∞, and HISS is a double range-separated hybrid. An even number of electrons was relaxed without spin, and then tested for a lower magnetic state in r²SCAN, but not in the hybrids. \"HSE06, relaxed\" is no single point, but has each structure converged again in HSE06. At each charge DFT relaxed starting structures about the site. Where a first round of those gave a form of the wanted sort, with an even number of electrons, a learned potential proposed more. The lowest form of that sort was taken, which needn't be the lowest in the cell. Where hops were searched, it then settled, step by step, into any lower minimum that it reaches with its charge kept, either over less than 0.2 eV or, if that minimum is no hop away, by a way no higher than its lowest hop. The film wasn't annealed about it. Only whole, neutral N₂ was searched. The first starts lay within about 3.5 Å of the chosen O, and were followed wherever they relaxed to. No dispersion correction was added, which would lower a molecule's energy in the film. Its turning and rattling are treated as harmonic vibrations, which is crude in a wide void. A formation energy counts from the free molecule at rest. The edges are from a 2×2×2 mesh through Γ. Electrons that spread over more than a quarter of the atoms are the band's, and give no value. Atoms' charges and spins, lengths and harmonic wavenumbers are r²SCAN's, the last with all but the defect's own atoms held. A free energy adds the ideal gases, those atoms' modes and an O₂'s spin states, less the chosen O's three modes for each O of the film that those atoms include or replace, and no other change in the film's vibrations or edges. To see whether the glass itself had relaxed, each of r²SCAN's forms was undone and relaxed, which can miss a gain. A form one hop away wasn't, and may include one. It's the end of a hop that was recorded, and others may end lower. In, Ga and Zn count as bonded to O, F or N within 2.65, 2.35 and 2.5 Å, and to Cl within 0.35 more. Two anions are bonded within 2.1 Å, or 2.3 with Cl. A metal's count of O leaves out an added O₂. Its bond to O is broken or made if it passes that length by 0.15 Å on both sides. Coordinates are in Å from the middle of the defect's anions, or from the O that has most of a lone hole, as are a form's distances to the chosen site and to other forms. The film's change leaves out any atom that is added or taken out, with its bonds.", "film's_making": "The film is modelled by 7 cubic, periodic and stoichiometric cells of 177 atoms, with no surface and no hydrogen of their own. A learned potential cooled each from a melt, at 30 K/ps from 1,900 to 700 K, at no pressure. Most compositions were cooled more slowly, but those like this one then tend to crystallise. 1 more of this film's cells was dropped for beginning to crystallise. r²SCAN relaxed the cells to zero pressure, though a cube keeps a shear stress of about 1 GPa, and aged them: it put a vacancy (neutral, and +2) or a proton at each O, or a hydride beside each metal atom, relaxed, undid that and relaxed again, and kept any form that was over 0.04 eV lower with no O–O or metal–metal bond. A wider search can still find lower ones. A sputtered or ALD film isn't made so, and its structure may differ.", "known_errors": "At 30 sites of ten such defects in three compositions, r²SCAN's search was repeated with up to twice the starts and other random shakes. Of their 55 forms, 51 kept their energy within 0.05 eV. The other four differed by 0.3 to 0.5 eV (20 to 35% of r²SCAN's mean gap), two each way, so a search can miss a lower form. In cells four times as large, relaxed again in r²SCAN at the lower cutoff and with no new search, 55 formation energies moved by 0.13 eV, and 39 levels by 0.12 (root mean squares; both about 9% of that gap). Those of charged added O, of two holes and of two trapped electrons moved by up to 0.5. At the same structures, 16 r²SCAN levels differed in VASP by 0.04 eV, and 47 formation energies by 0.08 (root mean squares; 3 and 6% of that gap).", "lab_check": "No energy or level of this defect in an amorphous film was compared with a measurement, so those and their trends with composition are unchecked.", "cell": {"atoms": "In60 Ga6 Zn6 O105", "side_Å": 13.43, "film's_density_g/cm³": 6.57}, "site": "cell 7, site 142, an O that was chosen beside its cell's widest void", "cell's_gap_eV": {"r²SCAN": 1.16, "HSE06": 2.12, "DD-PBE0": 2.81, "HISS": 3.02, "HSE06, relaxed": 2.11}, "charges": [{"charge": "0", "starting_structures": "27", "it_is": "an N₂ molecule", "bonds": ["N–N at 1.096 Å"], "its_anions": [{"atom": "N", "its_metals_(and_how_many_O_each_has)": "In at 2.61 Å (5 O), In at 2.63 Å (5 O)", "Bader_charge_e": -0.09}, {"atom": "N", "its_metals_(and_how_many_O_each_has)": "Zn at 2.23 Å (4 O)", "Bader_charge_e": -0.04}], "from_the_chosen_site_Å": 2.87, "film's_change": {"furthest_move": "Zn by 0.28 Å"}, "atoms_within_3.5_Å_xyz": "N -0.39 -0.19 0.34; N 0.39 0.19 -0.34; Zn 2.32 -0.44 -1.27; O -0.71 1.60 -2.09; O 1.67 -2.18 0.35; O 0.93 2.61 0.32; In 0.53 -1.91 2.07; O -2.54 -1.16 -0.87; O -2.45 1.38 1.05; O 0.29 -0.07 3.03; O 1.19 -1.40 -2.43; In 0.28 2.09 2.33; In -2.79 -0.72 1.26; Ga -0.36 3.09 -1.03; In -2.33 0.27 -2.31; O -1.49 -2.35 1.87; O 3.44 0.08 0.09", "its_own_atoms'_wavenumbers_cm⁻¹": [2356, 310, 278, 247, 202, 184], "formation_energy_eV": {"r²SCAN": 1.12, "HSE06": 1.55, "DD-PBE0": 1.53, "HISS": 1.42}, "to_add_for_a_free_energy_eV": {"against": "1 bar of N₂", "100 °C": 0.64}}], "notes": ["At charge 0, relaxing in HSE06 led to another structure, with a move of 0.6 Å, so that has no value.", "HSE06's relaxation of the perfect film moved an atom by 0.6 Å, so its formation energies may include a change of the film's own."], "note_on_the_runs": "A run of rough relaxations has up to four, with the time of all and the steps of the longest.", "run_times": ["rough r²SCAN relaxations of a search, in our DFT code, 8 runs (177 to 179 atoms): 135 to 899 s each on 4 vCPUs (AMD EPYC, Intel Xeon).", "relaxations with a learned potential, and not DFT (179 atoms): 9 s on one shared H100.", "r²SCAN relaxation and single point, in our DFT code (179 atoms): 238 s on 8 vCPUs (AMD EPYC).", "single points in HSE06, DD-PBE0, HISS, with the search for lower states, in our DFT code (179 atoms): 50 s on one H100.", "HSE06 relaxation and single point, in our DFT code (179 atoms): 26 s on one H100.", "r²SCAN force constants by finite differences, in our DFT code, 2 runs (177 to 179 atoms): 363 to 827 s each on 8 vCPUs (AMD EPYC 9755).", "the molecule N₂ in each method, with its modes, in our DFT code (2 atoms): 176 s on 8 vCPUs (AMD EPYC 9755).", "rough r²SCAN relaxations of a search, in our DFT code (177 atoms): 9 s on one H200.", "r²SCAN relaxation and single point, in our DFT code (177 atoms): 16 s on one H200.", "single points in HSE06, DD-PBE0, HISS, with the search for lower states, in our DFT code (177 atoms): 48 s on one H200.", "HSE06 relaxation and single point, in our DFT code (177 atoms): 28 s on one H200.", "single points in r²SCAN, HSE06, DD-PBE0, HISS, with the search for lower states, in our DFT code (177 atoms): 148 s on one H200.", "single points in HSE06, with the search for lower states, in our DFT code (177 atoms): 44 s on one H200."]}